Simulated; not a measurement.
{"formula": "Hf(P2S6)2", "space_group": "I4_1/a", "property": "band gap", "method": {"name": "HSE06, without phonons or spin–orbit coupling, but for the values that name the coupling", "program": "dft", "known_error": "In our tests on 150 semiconductors to which it gave 1 to 4 eV, HSE06 missed the measured gap by 0.3 eV on average, and was up to about 1 eV too narrow in ionic ones."}, "notes": ["HSE06's band edges were sought on its k-mesh, at points where the ground state's bands lie at or near their edges, and where its own levels pointed to a narrower gap. So a place that symmetry doesn't fix is usually taken from those bands, and is only rough.", "The change that spin–orbit coupling makes to the gap is from HSE06 made self-consistent with it.", "Coordinates of k are in the reciprocal axes of the conventional cell."], "structure": {"origin_choice": 2, "cell": {"a": 12.894, "c": 9.678}, "sites": [["Hf", "4a", 0, 0.25, 0.125], ["P", "16f", 0.0063, 0.0696, 0.3786], ["S", "16f", 0.0717, 0.4232, 0.5732], ["S", "16f", 0.0724, 0.3638, 0.9037], ["S", "16f", 0.0881, 0.424, 0.2138]], "relaxed_in": "r²SCAN", "starting_structure": "a guess, made by putting other elements into another crystal's structure, and relaxing or resizing it with learned potentials"}, "values": {"band_gap_eV": 2.88, "gap_type": "indirect", "valence_top_at": "zone-boundary point k = (0.5, 0.5, 0)", "conduction_bottom_at": "Γ", "least_direct_gap_eV": 2.91, "least_direct_gap_at": "near k = (0.33, 0.33, 0)", "band_gap_with_spin_orbit_eV": 2.87, "least_direct_gap_with_spin_orbit_eV": 2.9}, "ground_state": {"method": "r²SCAN", "program": "dft", "energy_above_hull_meV_per_atom": 7, "band_gap_eV": 2.16, "band_gap_with_spin_orbit_eV": 2.16, "magnetic_order": "none"}, "run_times": {"this_property": ["HSE06 single point with band energies, 2 runs (34 atoms): 27 s (2×2×2 k-mesh, bands at 1 k-point) and 63 s (3×3×3 k-mesh, bands at 7 k-points) on 32 vCPUs (AMD EPYC).", "HSE06+SOC single point with band energies (34 atoms, 2×2×2 k-mesh, bands at 1 k-point): 8.2 min on 8 vCPUs (AMD EPYC).", "Together these used 1.9 vCPU-hours."]}}